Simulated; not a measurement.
{"formula": "Ca2Pd3Bi4", "space_group": "I4/mmm", "property": "plasma frequency and Fermi velocity", "method": {"name": "r²SCAN+rVV10", "program": "The DFT code and BoltzTraP2 26.3.1", "known_error": "In our tests on 28 metals, its plasma frequencies missed the measured ones by 13% in the median and were mostly too high, most of all in the magnets Fe and FeSn, at 1.7 and 2.6 times the measured."}, "notes": ["BoltzTraP2 interpolated the bands from 828 irreducible k-points. The sums over the Fermi surface are at 300 K, without spin–orbit coupling. The plasma frequency is Drude's, unscreened. All electrons are taken to have one mean free path λ, which isn't calculated. Correlations that make electrons heavier are left out."], "values": {"plasma_frequency_eV": 3.78, "rms_fermi_velocity_1e5_m_per_s": 5.82, "resistivity_times_mean_free_path_1e-16_ohm_m2": 21.9, "lowest_plasma_frequency_eV": 1.43, "highest_plasma_frequency_eV": 4.52, "resistivity_times_mean_free_path_along_best_axis_1e-16_ohm_m2": 15.6, "resistivity_times_mean_free_path_along_worst_axis_1e-16_ohm_m2": 108}, "structure": {"cell": {"a": 4.65, "c": 41.646}, "sites": [["Ca", "4e", 0, 0, 0.0513], ["Ca", "4e", 0, 0, 0.1871], ["Pd", "4c", 0, 0.5, 0], ["Pd", "4d", 0, 0.5, 0.25], ["Pd", "4e", 0, 0, 0.3475], ["Bi", "4e", 0, 0, 0.284], ["Bi", "4e", 0, 0, 0.4609], ["Bi", "8g", 0, 0.5, 0.1168]], "relaxed_in": "r²SCAN+rVV10", "starting_structure": "a guess, made by putting other elements into another crystal's structure, and relaxing or resizing it with learned potentials"}, "ground_state": {"method": "r²SCAN+rVV10", "program": "dft", "energy_above_hull_meV_per_atom": 37, "magnetic_order": "none"}, "notes_on_the_results": {"notes": ["The plasma frequency is 4.52 eV in the ab plane and 1.43 along c, with a root mean square of 3.78. On their own k-mesh, these sums have 0.40 states per eV and atom at the Fermi level.", "The resistivity times λ is 15.6 × 10⁻¹⁶ Ω m² in the ab plane and 108 along c, with a harmonic mean of 21.9."]}, "run_times": {"this_property": ["r²SCAN+rVV10 single point with band energies, 9 runs (18 atoms, 121 k-points): from 17 s (bands at 63 k-points) to 2.7 min (bands at 320 k-points) on 16 vCPUs (Intel Xeon), summing to 15 min.", "BoltzTraP2, band interpolation and Boltzmann transport, 5 runs (18 atoms, 8 bands): from 4 s (30 irreducible k-points) to 9 s (828 irreducible k-points) on 4 vCPUs (AMD EPYC), summing to 28 s.", "Together these used 4.1 vCPU-hours."]}}